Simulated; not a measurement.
{"formula": "Sr3W2N6", "space_group": "I4/mmm", "property": "phonon spectrum", "method": {"name": "harmonic phonons by finite displacements in r²SCAN", "program": "Our DFT code for the forces and phonopy 4.13 for the interpolation, with our own scripts for the force constants and sums", "known_error": "In our tests of r²SCAN, 11 of 136 crystals with a measured structure had an imaginary mode, and in 7 crystals whose lowest mode was at 20i to 73i cm⁻¹, VASP's lay within 9 cm⁻¹ of it."}, "notes": ["The force constants are from frozen waves at 4 distinct wavevectors, on a superlattice that is at least 7 Å across.", "The electrons are smeared by 0.15 eV, which weakens any anomaly that comes from the Fermi surface.", "The zone's boundary is listed only where a wave doubles the cell.", "In a metal an imaginary mode can depend on the functional: in our test on a compound without moments, one of about 70i cm⁻¹ in r²SCAN was a real 75 in PBEsol.", "The k-points can move a metal's low modes far: in our tests a denser mesh raised one by half in one metal, and made a large imaginary one real in another.", "The dispersion's lines are in the reciprocal axes of the conventional cell, and run from Γ up to the wave that doubles the primitive cell. A point with * is interpolated, which is least sure for the lowest branches, and can make a real mode imaginary. On a superlattice under 10 Å across, a low mode with * can be off by half or more, as one was in our test of HfVGe.", "A negative frequency is an imaginary one.", "Wavevectors q are in the reciprocal axes of the conventional cell.", "The values leave out spin–orbit coupling."], "caution": "Some of these results are doubtful; see the notes after them.", "structure": {"cell": {"a": 3.948, "c": 20.959}, "sites": [["Sr", "2a", 0, 0, 0], ["Sr", "4e", 0, 0, 0.1828], ["W", "4e", 0, 0, 0.3955], ["N", "4e", 0, 0, 0.3091], ["N", "8g", 0, 0.5, 0.0861]], "relaxed_in": "r²SCAN", "starting_structure": "a guess, made by putting other elements into another crystal's structure, and relaxing or resizing it with learned potentials"}, "values": {"has_imaginary_modes": true, "most_imaginary_frequency_cm-1": -362, "most_imaginary_at": "q = (1/2, 1/2, 0)", "highest_frequency_cm-1": 935, "optical_frequencies_at_gamma_cm-1": [61, 61, 98, 98, 119, 146, 151, 151, 155, 155, 156, 170, 202, 202, 218, 218, 322, 336, 336, 349, 349, 357, 444, 493, 619, 619, 621, 621, 836, 901], "frequencies_at_zone_boundary_cm-1": {"q = (1/2, 1/2, 0)": [-362, -361, 113, 120, 127, 136, 141, 149, 151, 160, 165, 184, 184, 187, 193, 195, 205, 208, 215, 272, 280, 297, 307, 406, 412, 420, 425, 571, 586, 774, 776, 935, 935], "q = (0, 0, 1)": [39, 39, 40, 40, 72, 78, 102, 102, 151, 151, 155, 155, 155, 164, 171, 201, 201, 219, 219, 319, 336, 336, 349, 349, 359, 462, 487, 619, 619, 621, 621, 836, 902], "q = (1/2, 0, 1/2)": [86, 86, 103, 115, 122, 125, 129, 131, 132, 137, 171, 171, 186, 202, 205, 262, 307, 349, 350, 394, 410, 432, 448, 454, 456, 477, 493, 532, 540, 747, 751, 888, 890]}, "dispersion_cm-1": {"(ζ, 0, 0)": {"ζ = 0": [0, 0, 0, 61, 61, 98, 98, 119, 146, 151, 151, 155, 155, 156, 170, 202, 202, 218, 218, 322, 336, 336, 349, 349, 357, 444, 493, 619, 619, 621, 621, 836, 901], "ζ = 1/2*": [86, 86, 103, 114, 123, 124, 129, 131, 132, 137, 171, 172, 186, 203, 205, 262, 307, 350, 350, 394, 410, 432, 448, 454, 456, 477, 493, 532, 540, 747, 751, 888, 890], "ζ = 1": [39, 39, 40, 40, 72, 78, 102, 102, 151, 151, 155, 155, 155, 164, 171, 201, 201, 219, 219, 319, 336, 336, 349, 349, 359, 462, 487, 619, 619, 621, 621, 836, 902]}, "(ζ, ζ, 0)": {"ζ = 0": [0, 0, 0, 61, 61, 98, 98, 119, 146, 151, 151, 155, 155, 156, 170, 202, 202, 218, 218, 322, 336, 336, 349, 349, 357, 444, 493, 619, 619, 621, 621, 836, 901], "ζ = 1/4*": [40, 93, 100, 105, 114, 123, 129, 141, 157, 159, 172, 182, 187, 193, 194, 238, 245, 277, 302, 314, 337, 400, 402, 428, 456, 471, 473, 493, 503, 746, 758, 869, 894], "ζ = 1/2": [-362, -361, 113, 120, 127, 136, 141, 149, 151, 160, 165, 184, 184, 187, 193, 195, 205, 208, 215, 272, 280, 297, 307, 406, 412, 420, 425, 571, 586, 774, 776, 935, 935]}, "(0, 0, ζ)": {"ζ = 0": [0, 0, 0, 61, 61, 98, 98, 119, 146, 151, 151, 155, 155, 156, 170, 202, 202, 218, 218, 322, 336, 336, 349, 349, 357, 444, 493, 619, 619, 621, 621, 836, 901], "ζ = 1/2*": [21, 21, 40, 55, 55, 101, 101, 103, 151, 151, 152, 155, 155, 160, 171, 201, 201, 219, 219, 320, 336, 336, 349, 349, 358, 452, 491, 619, 619, 621, 621, 836, 902], "ζ = 1": [39, 39, 40, 40, 72, 78, 102, 102, 151, 151, 155, 155, 155, 164, 171, 201, 201, 219, 219, 319, 336, 336, 349, 349, 359, 462, 487, 619, 619, 621, 621, 836, 902]}}, "density_of_states": {"bin_width_cm-1": 50, "percent_of_modes": [1, 7, 19, 15, 6, 6, 9, 5, 9, 4, 3, 3, 1, 1, 2, 3, 1, 3, 2], "percent_imaginary": 1.0}, "mean_frequency_cm-1": null, "zero_point_energy_meV_per_atom": null, "vibrational_entropy_J_per_K_mol_atoms": null, "isochoric_heat_capacity_J_per_K_mol_atoms": null}, "ground_state": {"method": "r²SCAN", "program": "our DFT code", "energy_above_hull_meV_per_atom": 0, "magnetic_order": "none"}, "notes_on_the_results": {"notes": ["The imaginary modes weren't calculated again with more k-points, although too few can make one where the bands are steep.", "There are imaginary modes at 1 of the 4 wavevectors that were calculated. The lowest calculated mode is 362i cm⁻¹ at q = (1/2, 1/2, 0). It has 100% of its kinetic energy on N, and moves the atoms mostly perpendicular to c. N moves furthest. So the crystal, as calculated, would distort at 0 K.", "The sums over the modes don't count as values, since they need every mode to be real. With every imaginary mode, which is 1.0% of all, taken as a real one of the same size, the sums over the zone give a mean frequency of 325 cm⁻¹, a zero-point energy of 60.5 meV per atom, and at 298 K an entropy of 22.8 and a heat capacity of 19.8 J/(K·mol of atoms). The lowest gap in the spectrum runs from 778 to 836 cm⁻¹.", "The remaining notes are on the crystal's structure and ground state.", "The crystal's relaxation began in space group Fmm2 with 11 atoms in the primitive cell, and ended within 0.03 Å of the higher symmetry of space group I4/mmm."]}, "run_times": {"this_property": ["Our DFT code, r²SCAN single point (11 atoms, 512 k-points): 20 s on 4 vCPUs (AMD EPYC).", "Our DFT code, r²SCAN single point, 33 runs: from 19 s (11 atoms, 512 k-points) to 46 s (22 atoms, 256 k-points) on 16 vCPUs (AMD EPYC), summing to 19 min.", "phonopy, phonon spectrum and thermal properties from given force constants (11 atoms): 2 s on 4 vCPUs (AMD EPYC).", "phonopy, phonon density of states from given force constants (11 atoms): 2 s on 4 vCPUs (AMD EPYC).", "phonopy, phonon dispersion from given force constants (11 atoms): 1 s on 4 vCPUs (AMD EPYC).", "Together these used 5.0 vCPU-hours."]}}